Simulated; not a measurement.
{"material": "amorphous Ge₃₄Si₁₄S₄₀.₆Se₁₁.₄", "family": "chalcogenide glasses", "design": {"Ge": 34, "As": 0, "Sb": 0, "Si": 14, "Ga": 0, "chalcogens": {"S": 78, "Se": 22}}, "nominal_atomic_percent": {"Ge": 34, "Si": 14, "S": 40.56, "Se": 11.44}, "method": "One small cell of this glass, which a learned potential quenched from the melt. r²SCAN-D3 in the DFT code relaxed the atoms without spin, in a cell whose volume the potential had set, and HSE06 was run on the result. A gap lies between a cell's highest filled and lowest empty levels at Γ. The gap without tail states leaves about four orbitals per hundred atoms out of each band. The formation energy is from the elements' crystals, with no correction. The quench is many orders of magnitude faster than any real melt's, and the glass has no hydrogen or pores, so a deposited film may be denser or lighter. This composition may crystallise or unmix when it is really melted. In tests r²SCAN-D3 lowered the potential's resting cells by 20 to 75 meV/atom, so the potential's structures are approximate.", "check_against_measurements": "None of these values has been checked against measurements.", "atoms_in_the_cell": {"Ge": 27, "S": 32, "Se": 9, "Si": 11}, "shows_crystalline_order": false, "formation_energy_ev_per_atom": -0.289, "r2scan_gap_ev": 0.171, "r2scan_gap_without_tail_states_ev": 1.877, "hse06_gap_ev": 0.249, "hse06_gap_without_tail_states_ev": 2.278, "relaxation": {"converged": true, "steps": 10, "energy_change_ev": -1.261, "largest_force_left_ev_per_angstrom": 0.039}, "structure_from_the_learned_potential": {"cubic_cell_side_angstrom": 12.821, "positions_angstrom": {"Ge": [[8.223, 11.186, 8.383], [11.422, 0.268, 9.483], [7.451, 3.41, 3.13], [5.667, 5.842, 8.508], [1.233, 0.018, 9.732], [0.501, 5.526, 2.572], [12.208, 12.05, 3.352], [1.501, 5.853, 0.275], [2.422, 8.323, 7.866], [3.22, 10.593, 4.485], [8.785, 6.337, 11.432], [0.59, 7.599, 3.932], [10.857, 4.275, 5.529], [11.527, 3.928, 3.093], [8.878, 3.9, 10.604], [3.191, 8.149, 3.984], [9.891, 2.605, 12.496], [4.155, 8.41, 0.007], [9.19, 0.146, 12.804], [10.695, 9.921, 10.685], [11.863, 9.48, 3.227], [12.502, 1.759, 4.048], [0.428, 9.963, 12.728], [4.516, 4.504, 12.239], [3.326, 12.0, 2.443], [4.534, 1.439, 2.561], [12.807, 6.114, 5.912]], "S": [[1.942, 2.222, 3.856], [6.648, 10.86, 3.84], [1.962, 4.919, 5.993], [1.226, 11.069, 5.488], [12.192, 2.689, 12.128], [6.7, 0.733, 1.608], [0.092, 7.388, 7.999], [4.523, 10.859, 0.784], [1.845, 10.599, 8.889], [7.89, 9.669, 1.115], [7.193, 1.751, 7.934], [9.765, 9.304, 4.167], [4.366, 11.233, 6.354], [9.772, 7.322, 9.545], [8.576, 2.665, 5.132], [6.712, 3.95, 0.125], [5.072, 8.011, 2.238], [8.2, 10.205, 10.618], [2.73, 7.348, 9.989], [6.677, 0.943, 11.008], [5.189, 3.635, 5.866], [11.148, 12.153, 11.663], [1.933, 8.177, 0.797], [11.422, 9.129, 1.056], [6.611, 7.071, 10.463], [10.674, 3.74, 9.156], [1.185, 4.186, 9.387], [5.108, 3.799, 9.819], [3.983, 4.898, 2.988], [11.948, 2.342, 6.166], [7.265, 5.65, 3.806], [7.499, 9.094, 7.54]], "Se": [[9.601, 4.077, 1.649], [9.804, 12.519, 2.491], [4.761, 7.313, 5.65], [7.917, 5.254, 7.632], [10.807, 10.895, 8.342], [12.299, 6.27, 11.496], [2.22, 1.02, 7.757], [3.81, 2.097, 0.121], [1.052, 12.119, 1.49]], "Si": [[2.454, 11.682, 7.153], [2.119, 4.357, 3.941], [6.116, 1.91, 12.807], [7.205, 3.383, 6.585], [8.598, 10.559, 2.93], [12.216, 4.066, 10.551], [0.967, 6.291, 9.651], [7.964, 8.421, 9.446], [6.003, 9.925, 2.061], [5.358, 5.375, 4.604], [6.942, 2.7, 9.796]]}}, "structure_relaxed_by_dft": {"cubic_cell_side_angstrom": 12.821, "positions_angstrom": {"Ge": [[8.5, 11.198, 8.249], [11.475, 0.113, 9.561], [7.323, 3.574, 3.004], [5.78, 5.893, 8.383], [1.305, 12.693, 9.971], [0.323, 5.553, 2.687], [12.3, 12.06, 3.193], [1.584, 5.915, 0.473], [2.392, 8.353, 7.949], [3.065, 10.61, 4.431], [8.788, 6.471, 11.5], [0.579, 7.544, 4.185], [10.571, 3.843, 5.824], [11.312, 4.016, 3.331], [8.94, 4.029, 10.722], [3.142, 8.119, 3.966], [9.866, 2.582, 12.609], [4.033, 8.538, 0.084], [9.204, 0.025, 12.783], [10.682, 9.721, 10.678], [11.895, 9.488, 3.272], [12.399, 1.783, 3.837], [0.32, 9.878, 12.645], [4.57, 4.57, 11.931], [3.236, 12.156, 2.422], [4.432, 1.761, 2.408], [12.74, 5.954, 6.084]], "S": [[1.867, 2.172, 3.667], [6.748, 10.897, 3.778], [1.875, 4.727, 6.056], [1.123, 11.131, 5.535], [12.184, 2.71, 12.371], [6.512, 0.745, 1.471], [0.214, 7.249, 8.15], [4.525, 10.92, 0.791], [2.077, 10.618, 8.918], [7.923, 9.661, 1.039], [7.339, 1.773, 7.855], [9.783, 9.322, 4.195], [4.312, 11.374, 6.176], [9.829, 7.374, 9.502], [8.499, 2.641, 4.944], [6.69, 3.942, 12.796], [5.074, 8.048, 2.253], [8.255, 10.236, 10.517], [2.924, 7.211, 10.004], [6.715, 0.976, 10.878], [5.206, 3.677, 5.927], [11.171, 12.051, 11.743], [1.877, 8.251, 0.976], [11.396, 9.113, 1.102], [6.643, 7.122, 10.376], [10.772, 3.866, 9.296], [1.324, 4.077, 9.712], [5.184, 3.824, 9.636], [3.84, 4.954, 3.057], [11.871, 1.95, 6.002], [7.158, 5.781, 3.811], [7.54, 9.132, 7.45]], "Se": [[9.54, 4.195, 1.721], [9.864, 12.505, 2.464], [4.615, 7.324, 5.728], [8.042, 5.275, 7.532], [11.061, 10.704, 8.382], [12.41, 6.295, 11.606], [2.154, 1.016, 7.925], [3.732, 2.186, 12.681], [1.041, 12.052, 1.232]], "Si": [[2.454, 11.78, 7.142], [1.95, 4.309, 3.963], [6.03, 1.909, 12.657], [7.273, 3.427, 6.505], [8.691, 10.525, 2.858], [12.257, 4.039, 10.755], [1.117, 6.196, 9.799], [8.012, 8.439, 9.337], [6.045, 9.936, 2.013], [5.269, 5.419, 4.637], [7.086, 2.763, 9.727]]}}, "run_times": ["a learned potential's quench at 0.5 K/ps in LAMMPS, 4 melts to a run, 4 runs (399 to 401 atoms): 5,073 to 5,360 s each on 4 vCPUs (Intel Xeon).", "a learned potential's quench of 6 small cells in LAMMPS (79 atoms): 214 s on 4 vCPUs (Intel Xeon).", "r²SCAN-D3 relaxation, 6 runs (78 to 79 atoms): 92 to 233 s each on 16 vCPUs (AMD EPYC, Intel Xeon).", "r²SCAN-D3 single point, 6 runs (78 to 79 atoms): 8 to 17 s each on 16 vCPUs (AMD EPYC, Intel Xeon).", "HSE06 single point, 6 runs (78 to 79 atoms): 40 to 47 s each on 16 vCPUs (Intel Xeon)."]}